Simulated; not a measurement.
{"series": "Whole layers on Ni(110)", "what_changes": "the metal", "about": "These values are gathered from the members' own records, and the series may have further members that aren't given here. A pair of members is compared in the methods that have both. The methods disagree on it if two put it in opposite orders, each by more than any stated margin, and it's otherwise too close to tell if one is within that margin. Signs are counted likewise. A percentage is null where the mean size is within the margin. Agreement between methods doesn't show that they're right.", "quantities": [{"quantity": "layer 1's energy per atom over the bulk metal, in eV", "methods_and_checks": ["Slab DFT in our DFT code, on pseudomorphic layers in the face's smallest cell, whose stacking r²SCAN+rVV10 chose and each method relaxed (VASP's values are single points). A negative first layer wets. This method missed our own mark against measurements. In r²SCAN+rVV10 the first layer's sign gave the observed growth in 29 of 35 pairs, and wrongly said 'wets' in 1 and 'does not wet' in 5, while guessing that metals alone are wetted gets 29. Most of the latter misses are cobalt's. Real growth needn't be in equilibrium, and no nitride or carbide was among those pairs. On twelve of their own faces, metals' layers, which should be zero, were within 0.04 eV of it (about 1% of their cohesive energies). The smallest cell can hold a layer that isn't stable. "], "members": [{"member": "Co", "note": "Its own record lists doubts.", "r²SCAN+rVV10": 0.0, "PBEsol": 0.12, "rev-vdW-DF2": 0.12, "RPBE": 0.1}, {"member": "Cu", "note": "Its own record lists doubts.", "r²SCAN+rVV10": -0.22, "PBEsol": -0.29, "rev-vdW-DF2": -0.29, "RPBE": -0.26}, {"member": "Os", "note": "Its own record lists doubts.", "r²SCAN+rVV10": 1.22, "PBEsol": 1.13, "rev-vdW-DF2": 1.12, "RPBE": 1.11}, {"member": "Rh", "note": "Its own record lists doubts.", "r²SCAN+rVV10": 0.14, "PBEsol": 0.24, "rev-vdW-DF2": 0.25, "RPBE": 0.16}, {"member": "Ru", "note": "Its own record lists doubts.", "r²SCAN+rVV10": 0.69, "PBEsol": 0.72, "rev-vdW-DF2": 0.72, "RPBE": 0.67}, {"member": "V", "note": "Its own record lists doubts.", "r²SCAN+rVV10": 0.02, "PBEsol": -0.05, "rev-vdW-DF2": 0.01, "RPBE": 0.08}], "agreement": {"margin": 0.04, "PBEsol against r²SCAN+rVV10": {"on_each_member's_sign": {"agree": 4, "disagree": 0, "too_close_to_tell": 2}, "on_each_pair's_order": {"agree": 14, "disagree": 0, "too_close_to_tell": 1}, "mean_difference": 0.00333, "mean_absolute_difference_as_percent_of_the_mean_size": 21.0, "mean_absolute_difference_in_changes_between_members_as_percent_of_their_mean_size": 17.7}, "rev-vdW-DF2 against r²SCAN+rVV10": {"on_each_member's_sign": {"agree": 4, "disagree": 0, "too_close_to_tell": 2}, "on_each_pair's_order": {"agree": 14, "disagree": 0, "too_close_to_tell": 1}, "mean_difference": 0.0133, "mean_absolute_difference_as_percent_of_the_mean_size": 19.2, "mean_absolute_difference_in_changes_between_members_as_percent_of_their_mean_size": 17.9}, "RPBE against r²SCAN+rVV10": {"on_each_member's_sign": {"agree": 4, "disagree": 0, "too_close_to_tell": 2}, "on_each_pair's_order": {"agree": 14, "disagree": 0, "too_close_to_tell": 1}, "mean_difference": 0.00167, "mean_absolute_difference_as_percent_of_the_mean_size": 15.3, "mean_absolute_difference_in_changes_between_members_as_percent_of_their_mean_size": 14.8}}}, {"quantity": "layer 2's energy per atom over the bulk metal, in eV", "methods_and_checks": ["Slab DFT in our DFT code, on pseudomorphic layers in the face's smallest cell, whose stacking r²SCAN+rVV10 chose and each method relaxed (VASP's values are single points). A negative first layer wets. This method missed our own mark against measurements. In r²SCAN+rVV10 the first layer's sign gave the observed growth in 29 of 35 pairs, and wrongly said 'wets' in 1 and 'does not wet' in 5, while guessing that metals alone are wetted gets 29. Most of the latter misses are cobalt's. Real growth needn't be in equilibrium, and no nitride or carbide was among those pairs. On twelve of their own faces, metals' layers, which should be zero, were within 0.04 eV of it (about 1% of their cohesive energies). The smallest cell can hold a layer that isn't stable. "], "members": [{"member": "Co", "note": "Its own record lists doubts.", "r²SCAN+rVV10": 0.08, "PBEsol": 0.01, "rev-vdW-DF2": 0.02, "RPBE": 0.03}, {"member": "Cu", "note": "Its own record lists doubts.", "r²SCAN+rVV10": -0.04, "PBEsol": -0.03, "rev-vdW-DF2": -0.03, "RPBE": -0.02}, {"member": "Os", "note": "Its own record lists doubts.", "r²SCAN+rVV10": 0.78, "PBEsol": 0.74, "rev-vdW-DF2": 0.65, "RPBE": 0.44}, {"member": "Rh", "note": "Its own record lists doubts.", "r²SCAN+rVV10": 0.48, "PBEsol": 0.36, "rev-vdW-DF2": 0.34, "RPBE": 0.3}, {"member": "Ru", "note": "Its own record lists doubts.", "r²SCAN+rVV10": 0.55, "PBEsol": 0.45, "rev-vdW-DF2": 0.41, "RPBE": 0.3}, {"member": "V", "note": "Its own record lists doubts.", "r²SCAN+rVV10": 0.12, "PBEsol": 0.12, "rev-vdW-DF2": 0.1, "RPBE": 0.15}], "agreement": {"margin": 0.04, "PBEsol against r²SCAN+rVV10": {"on_each_member's_sign": {"agree": 4, "disagree": 0, "too_close_to_tell": 2}, "on_each_pair's_order": {"agree": 13, "disagree": 0, "too_close_to_tell": 2}, "mean_difference": -0.0533, "mean_absolute_difference_as_percent_of_the_mean_size": 16.6, "mean_absolute_difference_in_changes_between_members_as_percent_of_their_mean_size": 16.7}, "rev-vdW-DF2 against r²SCAN+rVV10": {"on_each_member's_sign": {"agree": 4, "disagree": 0, "too_close_to_tell": 2}, "on_each_pair's_order": {"agree": 14, "disagree": 0, "too_close_to_tell": 1}, "mean_difference": -0.08, "mean_absolute_difference_as_percent_of_the_mean_size": 24.4, "mean_absolute_difference_in_changes_between_members_as_percent_of_their_mean_size": 20.1}, "RPBE against r²SCAN+rVV10": {"on_each_member's_sign": {"agree": 4, "disagree": 0, "too_close_to_tell": 2}, "on_each_pair's_order": {"agree": 13, "disagree": 0, "too_close_to_tell": 2}, "mean_difference": -0.128, "mean_absolute_difference_as_percent_of_the_mean_size": 42.4, "mean_absolute_difference_in_changes_between_members_as_percent_of_their_mean_size": 47.5}}}, {"quantity": "the first layer buried under the substrate's top one, over lying on it, in eV per atom", "methods_and_checks": ["Slab DFT in our DFT code, on pseudomorphic layers in the face's smallest cell, whose stacking r²SCAN+rVV10 chose and each method relaxed (VASP's values are single points). A negative first layer wets. This method missed our own mark against measurements. In r²SCAN+rVV10 the first layer's sign gave the observed growth in 29 of 35 pairs, and wrongly said 'wets' in 1 and 'does not wet' in 5, while guessing that metals alone are wetted gets 29. Most of the latter misses are cobalt's. Real growth needn't be in equilibrium, and no nitride or carbide was among those pairs. On twelve of their own faces, metals' layers, which should be zero, were within 0.04 eV of it (about 1% of their cohesive energies). The smallest cell can hold a layer that isn't stable. "], "members": [{"member": "Co", "note": "Its own record lists doubts.", "r²SCAN+rVV10": -0.05, "PBEsol": -0.14, "rev-vdW-DF2": -0.14, "RPBE": -0.13}, {"member": "Cu", "note": "Its own record lists doubts.", "r²SCAN+rVV10": 0.37, "PBEsol": 0.43, "rev-vdW-DF2": 0.42, "RPBE": 0.4}, {"member": "Os", "note": "Its own record lists doubts.", "r²SCAN+rVV10": -0.6, "PBEsol": -0.7, "rev-vdW-DF2": -0.68, "RPBE": -0.69}, {"member": "Rh", "note": "Its own record lists doubts.", "r²SCAN+rVV10": -0.05, "PBEsol": -0.06, "rev-vdW-DF2": -0.07, "RPBE": -0.05}, {"member": "Ru", "note": "Its own record lists doubts.", "r²SCAN+rVV10": -0.21, "PBEsol": -0.34, "rev-vdW-DF2": -0.35, "RPBE": -0.32}, {"member": "V", "note": "Its own record lists doubts.", "r²SCAN+rVV10": -0.32, "PBEsol": -0.45, "rev-vdW-DF2": -0.5, "RPBE": -0.47}], "agreement": {"margin": 0.04, "PBEsol against r²SCAN+rVV10": {"on_each_member's_sign": {"agree": 6, "disagree": 0}, "on_each_pair's_order": {"agree": 14, "disagree": 0, "too_close_to_tell": 1}, "mean_difference": -0.0667, "mean_absolute_difference_as_percent_of_the_mean_size": 32.5, "mean_absolute_difference_in_changes_between_members_as_percent_of_their_mean_size": 22.7}, "rev-vdW-DF2 against r²SCAN+rVV10": {"on_each_member's_sign": {"agree": 6, "disagree": 0}, "on_each_pair's_order": {"agree": 14, "disagree": 0, "too_close_to_tell": 1}, "mean_difference": -0.0767, "mean_absolute_difference_as_percent_of_the_mean_size": 35.0, "mean_absolute_difference_in_changes_between_members_as_percent_of_their_mean_size": 26.1}, "RPBE against r²SCAN+rVV10": {"on_each_member's_sign": {"agree": 6, "disagree": 0}, "on_each_pair's_order": {"agree": 14, "disagree": 0, "too_close_to_tell": 1}, "mean_difference": -0.0667, "mean_absolute_difference_as_percent_of_the_mean_size": 28.7, "mean_absolute_difference_in_changes_between_members_as_percent_of_their_mean_size": 21.3}}}]}